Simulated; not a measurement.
{"formula": "H2SI2", "space_group": "P2_1/c", "property": "orbital make-up of the electronic states", "method": {"name": "r²SCAN+rVV10, with Löwdin's projections of the states", "program": "our DFT code", "known_error": "In our tests on 61 crystals, our DFT code and VASP agreed within 0.05 eV on a centre and 1 point on a share nine times in ten, but another choice of orbitals often changes a share by 10 to 60% of itself, and typically moves a centre by 0.1 eV, or by 0.3 for an early metal's d and 0.7 for a metal's p."}, "notes": ["Our DFT code projects the states on free atoms' orbitals, made orthogonal by Löwdin's method, and our own script averages over energy, so counts and shares are approximate.", "A shell's centre is the mean energy of the middle 80% of its filled states, over all its element's atoms, and its marks are the means around their 10% and 90% points. Its count includes its share of the bonds, so a formally empty shell has one too.", "Energies are from the valence-band top, and states are counted down to −12 eV, or −17 for S 3p and I 5p. A shell may have gaps between its marks, so its centre is a mean and needn't be a level. Weight in a distant band can pull a mark far out, and the centre too.", "The shares of the highest filled and the lowest empty state are means over any states that are degenerate with them. Those within 0.3 eV can differ, since a flatter band nearby can outweigh that state.", "The rest of the states lies in shells that aren't named, such as most elements' outer s, or in no orbital, as between the atoms.", "These states are calculated without spin–orbit coupling, which would split I 5p.", "The remaining notes are on the crystal's structure and ground state.", "With spin–orbit coupling a gap in r²SCAN+rVV10 is usually too narrow, so it needn't be nearer the real one than the gap without."], "caution": "The crystal's structure or ground state is in some doubt; see the notes after the results.", "structure": {"cell": {"a": 6.144, "b": 8.152, "c": 10.655, "beta": 101.27}, "sites": [["H", "4e", 0.1118, 0.1315, 0.3418], ["H", "4e", 0.3036, 0.1857, 0.9116], ["S", "4e", 0.2536, 0.1636, 0.4532], ["I", "4e", 0.0773, 0.7202, 0.4211], ["I", "4e", 0.3994, 0.5902, 0.2911]], "relaxed_in": "r²SCAN+rVV10", "starting_structure": "a guess, made by putting other elements into another crystal's structure, and relaxing or resizing it with learned potentials"}, "values": {"filled_shells": {"H 1s": {"electrons_per_atom": 0.6, "centre_eV": -6.0, "lower_mark_eV": -6.4, "upper_mark_eV": -4.0}, "S 3p": {"electrons_per_atom": 4.3, "centre_eV": -4.19, "lower_mark_eV": null, "upper_mark_eV": -1.2}, "I 5p": {"electrons_per_atom": 5.1, "centre_eV": -1.61, "lower_mark_eV": -4.2, "upper_mark_eV": -0.3}}, "shares_within_0.3_eV_of_the_valence_band_top_percent": {"I 5p": 96, "S 3p": 3, "the rest": 1}, "shares_within_0.3_eV_of_the_conduction_band_bottom_percent": {"I 5p": 80, "S 3p": 14, "the rest": 6}, "shares_of_the_highest_filled_state_percent": {"I 5p": 97, "S 3p": 2, "the rest": 1}, "shares_of_the_lowest_empty_state_percent": {"I 5p": 82, "S 3p": 12, "the rest": 6}}, "ground_state": {"method": "r²SCAN+rVV10", "program": "our DFT code", "energy_above_hull_meV_per_atom": 2, "magnetic_order": "none"}, "notes_on_the_results": {"notes": ["Part of S 3p lies far down, among the s bands, which pull its lower mark down to −6.4 eV, so that isn't given as a value.", "The remaining notes are on the crystal's structure and ground state.", "The crystal's relaxation moved far from the starting structure.", "In our tests on crystals of molecules, so narrow a gap in r²SCAN+rVV10 was typically 25 to 40% narrower than HSE06's, which may itself be too narrow."]}, "run_times": {"this_property": ["Our DFT code, r²SCAN+rVV10 single point with density of states (20 atoms, 36 k-points, 378-point k-mesh for the density of states): 23 s on 16 vCPUs (AMD EPYC)."]}}